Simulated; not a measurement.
{"series": "Adsorption of ethyl compounds, EtX, on fluorinated anatase TiO₂(101), with 5.2 terminal F and 5.2 bridging F per nm²", "what_changes": "the head group X", "about": "These values are gathered from the members' own records, and the series may have further members that aren't given here. A pair of members is compared in the methods that have both. The methods disagree on it if two put it in opposite orders, each by more than any stated margin, and it's otherwise too close to tell if one is within that margin. Signs are counted likewise. A percentage is null where the mean size is within the margin. Agreement between methods doesn't show that they're right.", "quantities": [{"quantity": "adsorption energy, in eV", "methods_and_checks": ["Plane-wave PAW DFT, with one adsorbate in a periodic slab's cell. A learned potential proposed the poses, r²SCAN+rVV10 relaxed the best, and the other functionals took its lowest structure, which they relaxed again on metals and left as it was elsewhere, so another form may be lower in them. Each value is for the lowest structure found in which the adsorbate stays whole, counted from the clean slab and the free adsorbate, and is negative for binding. A member that reacted in every start, or in effect in its lowest structure, is missing. Reactions weren't searched for and no barrier was calculated, so a member with no remark on a lower product may be only metastable too. Members can also differ in their cell, as each one's coverage shows, and unlike surfaces in their slab's thickness and in how fully they're ended."], "members": [{"member": "C2H6", "note": "0.9 per nm²; no bond to the surface; its class is unchecked against measurements", "r²SCAN+rVV10": -0.22, "rev-vdW-DF2": -0.16, "RPBE-D3": -0.22, "HSE06-D3": -0.24, "ωB97M-V": -0.22}, {"member": "EtOH", "note": "0.9 per nm²; O bonded to the surface's Ti at 2.16 Å, hydrogen-bonded; its class is unchecked against measurements", "r²SCAN+rVV10": -0.7, "rev-vdW-DF2": -0.54, "RPBE-D3": -0.42, "HSE06-D3": -0.55, "ωB97M-V": -0.63}, {"member": "EtSH", "note": "0.9 per nm²; no bond to the surface; its class is unchecked against measurements; its own record has a doubt", "r²SCAN+rVV10": -0.36, "rev-vdW-DF2": -0.36, "RPBE-D3": -0.38, "HSE06-D3": -0.32}], "agreement": {"margin": 0.05, "all methods": {"on_each_member's_sign": {"agree": 3, "disagree": 0}, "on_each_pair's_order": {"agree": 2, "disagree": 0, "too_close_to_tell": 1}}, "rev-vdW-DF2 against r²SCAN+rVV10": {"on_each_member's_sign": {"agree": 3, "disagree": 0}, "on_each_pair's_order": {"agree": 3, "disagree": 0}, "mean_difference": 0.0733, "mean_absolute_difference_as_percent_of_the_mean_size": 17.2, "mean_absolute_difference_in_changes_between_members_as_percent_of_their_mean_size": 33.3}, "RPBE-D3 against r²SCAN+rVV10": {"on_each_member's_sign": {"agree": 3, "disagree": 0}, "on_each_pair's_order": {"agree": 2, "disagree": 0, "too_close_to_tell": 1}, "mean_difference": 0.0867, "mean_absolute_difference_as_percent_of_the_mean_size": 23.4, "mean_absolute_difference_in_changes_between_members_as_percent_of_their_mean_size": 62.5}, "HSE06-D3 against r²SCAN+rVV10": {"on_each_member's_sign": {"agree": 3, "disagree": 0}, "on_each_pair's_order": {"agree": 3, "disagree": 0}, "mean_difference": 0.0567, "mean_absolute_difference_as_percent_of_the_mean_size": 16.4, "mean_absolute_difference_in_changes_between_members_as_percent_of_their_mean_size": 35.4}, "ωB97M-V against r²SCAN+rVV10": {"on_each_member's_sign": {"agree": 2, "disagree": 0}, "on_each_pair's_order": {"agree": 1, "disagree": 0}, "mean_difference": 0.035, "mean_absolute_difference_as_percent_of_the_mean_size": 7.6, "mean_absolute_difference_in_changes_between_members_as_percent_of_their_mean_size": 14.6}}}]}